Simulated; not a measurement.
{"material": "Fd-3m CoCr₂O₄(100) on Fd-3m MgAl₂O₄(100)", "family": "junctions of semiconductors and insulators", "design": {"substrate": "MgAl2O4", "film": "CoCr2O4", "fit": 1}, "method": "One abrupt interface between two stoichiometric slabs in vacuum, at 0 K, with the film strained to the substrate. Indices are on the axes of each space group's standard setting. Each crystal was relaxed beforehand in r²SCAN+rVV10 in VASP. The learned potential PET-MAD ranked its faces and endings, and with D3 chose the arrangement, and but for magnetic metals and some other magnets set the film's thinning and inner displacements and each slab's far face, which DFT holds as they are. r²SCAN+rVV10 in our DFT code (PAW, 480 eV, dipole correction) relaxed up to 6 Å on each side of the interface, and the same atoms of each slab alone, for up to three pairs of endings. The values are those of the pair with the highest work of separation less the cost of its two cuts, which is the potential's less what the bare slabs gain in DFT. That pair's bare substrate is then looked up in a table, made once beforehand, of the slabs that this library's calculations relaxed for the same cut of that face. The lowest in the same cell and on the same k-mesh is taken, unless one on another mesh, or in a smaller cell that tiles this one, is clearly lower. Any with more paired anions is passed over. The table's slab is run as it stands, in this cell and on this k-mesh, and here it's 0.81 J/m² lower than the search's own. So the work of separation, the substrate's bare levels and the dipole are that slab's. The bare film is the search's own, and may not be its lowest. The field that carries the joined cell's band edges to the interface is still fitted with the search's own slab. Band edges are those of the unstrained bulk crystals in HSE06, plus any spin–orbit shift, lined up by the atoms' potentials in each slab's middle, and followed to the interface along any field there.", "check_against_measurements": {"summary": "The valence offsets were compared with published measurements on 103 pairs, whatever face was measured, and the conduction offsets on 40, many of them derived from measured gaps. They were 0.91 and 0.93 eV off (root mean square). Half of the valence offsets were within 0.38 eV, but 19 missed by over 1 eV, and the worst by 3.9 eV. Sorted afterwards, those with a face that is said to be made neutral by a partly filled plane, or with a warning of a field, did no better than predicting no change, and those with a gap of over 6 eV were about 1.2 eV off. The work and the dipole are unchecked. About a fifth of the library was added after this comparison: most of its magnets, ordered alloys and semimetals, every crystal of over 24 atoms, and those with Pr, Nd or a noble gas.", "properties": {"valence offset": {"bar": "missed, with a mean error in a change of 0.92 eV, against a bar of 0.35 and 1.76 for predicting no change", "least_change_taken_as_resolved": "0.95 eV"}, "conduction offset": {"bar": "missed, with a mean error in a change of 0.70 eV, against a bar of 0.35 and 1.42 for predicting no change", "least_change_taken_as_resolved": "0.95 eV"}}}, "known_limit": "Our DFT code often warns that a k-mesh, which is shifted off Γ, lacks the crystal's symmetry. For 107 bulk crystals with that warning, the HSE06 gaps were within 0.1 eV of VASP's. Its effect on the slabs is untested.", "warnings": ["HSE06 can miss a magnet's gap by over 1 eV. It makes those of iron(III)'s and chromium(III)'s oxides too wide, and those of manganese(II)'s compounds too narrow.", "Nothing tests how far the two crystals would react in time, or whether this interface could be grown. Other faces, endings or oxygen contents can give very different values."], "caution": "Some of these results are doubtful; see the notes after them.", "substrate": {"formula": "MgAl2O4", "space_group": "Fd-3m", "lattice_lengths_A": [8.062, 8.062, 8.062], "face": "(100)", "cells_in_the_ending": 1, "outer_planes_before_relaxing": "AlO₂, Mg at 1.1 Å, Al₂O₄ at 2.1 Å (the cut goes through a plane of Al₂O₄, and leaves it partly filled, with AlO₂)", "on_the_relaxed_bare_face": "each element's outermost atom lies at a depth of 0.0 Å for O, 1.0 Å for Al and 1.2 Å for Mg", "hse06_gap_eV": 7.27, "r2scan_rvv10_gap_without_spin_orbit_coupling_eV": 6.22, "spin_orbit_coupling_included": false, "bare_ionisation_energy_eV": 8.99, "bare_electron_affinity_eV": 1.72}, "film": {"formula": "CoCr2O4", "space_group": "Fd-3m", "lattice_lengths_A": [8.302, 8.302, 8.302], "face": "(100)", "cells_in_the_ending": 1, "outer_planes_before_relaxing": "CrO₂, Co at 1.1 Å, Cr₂O₄ at 2.2 Å (the cut goes through a plane of Cr₂O₄, and leaves it partly filled, with CrO₂)", "on_the_relaxed_bare_face": "each element's outermost atom lies at a depth of 0.0 Å for O, 0.5 Å for Cr and 1.2 Å for Co", "note": "The lattice lengths are the unstrained crystal's, and the bare levels the strained film's.", "hse06_gap_eV": 3.81, "r2scan_rvv10_gap_without_spin_orbit_coupling_eV": 1.65, "spin_orbit_coupling_included": false, "bare_ionisation_energy_eV": null, "bare_electron_affinity_eV": null}, "fit": "1 cell of CoCr₂O₄(100) on 1 of MgAl₂O₄(100), with [011] along [011], in 32.5 Å² and 126 atoms; the film is strained by −2.9% and −2.9% in the plane and +3.5% along its normal", "values": {"valence_offset_eV": null, "conduction_offset_eV": null, "work_of_separation_J_per_m2": null, "shortest_distance_across_A": null, "interface_dipole_eV": null, "alignment": null}, "standard_errors": {"valence_offset_eV": null, "conduction_offset_eV": null, "work_of_separation_J_per_m2": null, "interface_dipole_eV": null}, "definitions": {"valence_offset_eV": "The film's valence edge less the substrate's.", "conduction_offset_eV": "The film's conduction edge less the substrate's.", "work_of_separation_J_per_m2": "The energy to part the interface into two relaxed slabs, with the film still strained.", "shortest_distance_across_A": "The shortest distance between an atom of the substrate and one of the film.", "interface_dipole_eV": "How far joining raises the film's levels against the substrate's, from where a common vacuum level puts them.", "standard_errors": "Rough allowances for tied endings or joined cells, a field in a slab, charge in r²SCAN's bands or a semimetal's gap on the k-mesh. They aren't statistical, and leave out the method's own error."}, "search": ["MgAl₂O₄ ends, before relaxing and in one cell of its face, in AlO₂, Mg at 1.1 Å, Al₂O₄ at 2.1 Å (the cut goes through a plane of Al₂O₄, and leaves it partly filled, with AlO₂)", "CoCr₂O₄ ends, before relaxing and in one cell of its face, in CrO₂, Co at 1.1 Å, Cr₂O₄ at 2.2 Å (the cut goes through a plane of Cr₂O₄, and leaves it partly filled, with CrO₂)", "the potential has no spin, and was given Zn in place of Co and Ga in place of Cr"], "other_endings": null, "bonding": null, "magnetism": ["bulk CoCr₂O₄ is ferrimagnetic, with 2.6 µB on Co (opposed) and 2.8 µB on Cr and 3.0 µB for each formula unit, which came lowest from 7 collinear starts in VASP's r²SCAN before it was relaxed, by 5 meV for each magnetic atom; longer and non-collinear orders weren't tried, and the real crystal's may differ", "in our DFT code's spheres, which differ from VASP's, its magnetic atoms nearest the interface have 2.4 µB on Cr, against 2.1 µB on Cr at the bare face; inside the slab they have 2.4 µB on Cr and 2.4 µB on Co", "with spins started as in the bulk, the joined cell has 27.0 µB, and its parts 27.0"], "moments_of_the_structures_atoms_bohr_magnetons": [0.0, 0.0, 0.0, 0.0, -0.0, -0.0, -0.0, -0.0, 0.0, 0.0, 0.0, -0.0, -0.0, -0.0, -0.0, 0.0, 0.0, -0.0, 0.0, 0.0, -0.0, -0.0, -0.0, -0.0, 0.0, -0.0, -0.0, 0.0, 0.0, 0.0, -0.0, -0.0, 0.0, 0.0, -0.0, 0.0, -0.0, -0.0, -0.0, 0.0, 0.0, 0.0, 0.0, 0.0, 0.0, 0.0, 0.0, 0.0, 0.0, 0.0, -0.0, -0.0, 0.0, -0.0, 0.0, 0.0, 0.0, -0.0, 0.0, 0.0, -0.05, 0.0, 0.01, -0.17, 2.09, -0.12, -2.25, -0.03, -0.03, 2.32, 2.29, -0.04, -0.04, -2.35, -0.04, -0.03, 2.33, 2.35, -0.02, -0.02, -2.35, -0.03, -0.03, 2.36, 2.36, -0.03, -0.03, -2.36, -0.03, -0.03, 2.36, 2.36, -0.03, -0.03, -2.36, -0.03, -0.03, 2.36, 2.36, -0.03, -0.03, -2.36, -0.03, -0.03, 2.35, 2.35, -0.02, -0.03, -2.35, -0.03, -0.03, 2.38, 2.38, -0.03, -0.03, -2.36, -0.03, -0.03, 2.38, 2.38, -0.03, -0.04, -2.37, 0.01, 2.4, -0.05], "structure": {"cell_A": [[5.7, 0.0, 0.0], [0.0, 5.7, 0.0], [0.0, 0.0, 51.84]], "symbols": "O Al O Mg O O Al Al O O Mg O O Al Al O O Mg O O Al Al O O Mg O O Al Al O O Mg O O Al Al O O Mg O O Al Al O O Mg O O Al Al O O Mg O O Al Al O O Mg O Al O O Cr O Co O O Cr Cr O O Co O O Cr Cr O O Co O O Cr Cr O O Co O O Cr Cr O O Co O O Cr Cr O O Co O O Cr Cr O O Co O O Cr Cr O O Co O O Cr Cr O O Co O Cr O", "substrate_atoms": 63, "positions_from_the_learned_potential_A": [[1.28, 3.2, 6.79], [5.66, 3.94, 7.42], [4.09, 4.57, 7.33], [2.75, 3.1, 7.96], [5.61, 1.12, 9.03], [0.09, 4.37, 9.16], [4.18, 5.61, 9.07], [1.35, 0.05, 9.39], [2.71, 4.44, 9.41], [2.79, 1.27, 9.14], [0.01, 2.7, 10.2], [1.56, 0.08, 11.2], [4.09, 0.01, 11.08], [2.87, 1.45, 11.22], [2.83, 4.28, 11.24], [4.12, 2.85, 11.32], [1.57, 2.84, 11.35], [5.64, 5.7, 12.24], [2.85, 4.12, 13.14], [2.85, 1.58, 13.14], [1.43, 2.85, 13.24], [4.28, 2.85, 13.24], [0.0, 1.58, 13.35], [5.7, 4.12, 13.35], [2.85, -0.0, 14.25], [4.43, 2.85, 15.15], [1.27, 2.85, 15.15], [-0.0, 4.28, 15.26], [-0.0, 1.43, 15.26], [1.27, -0.0, 15.37], [4.43, -0.0, 15.37], [2.85, 2.85, 16.27], [5.7, 1.27, 17.17], [5.7, 4.43, 17.17], [4.28, -0.0, 17.28], [1.43, -0.0, 17.28], [2.85, 4.43, 17.38], [2.85, 1.27, 17.38], [5.7, 2.85, 18.28], [1.58, -0.0, 19.18], [4.12, -0.0, 19.18], [2.85, 1.43, 19.29], [2.85, 4.28, 19.29], [4.12, 2.85, 19.4], [1.58, 2.85, 19.4], [5.7, 0.0, 20.31], [2.85, 4.12, 21.19], [2.85, 1.58, 21.19], [1.43, 2.85, 21.31], [4.28, 2.85, 21.31], [0.0, 1.58, 21.41], [0.0, 4.12, 21.41], [2.84, 0.0, 22.31], [4.43, 2.85, 23.21], [1.28, 2.85, 23.2], [0.01, 4.27, 23.32], [0.01, 1.43, 23.32], [1.27, 0.0, 23.44], [4.45, 0.0, 23.39], [2.84, 2.85, 24.34], [0.03, 4.39, 25.23], [1.4, 0.0, 25.37], [2.79, 1.29, 25.48], [4.09, 3.14, 45.05], [2.71, 4.06, 44.59], [1.31, 5.1, 44.65], [5.15, 2.89, 43.56], [2.74, 1.24, 42.69], [2.83, 4.32, 42.64], [1.3, 5.7, 42.83], [4.1, 0.02, 42.31], [5.56, 4.4, 42.38], [5.57, 1.32, 42.52], [2.79, 2.74, 41.46], [4.32, 0.02, 40.42], [1.26, 0.01, 40.54], [5.69, 1.42, 40.37], [5.68, 4.28, 40.38], [1.29, 2.85, 40.24], [4.35, 2.84, 40.26], [2.73, 0.0, 39.29], [5.64, 4.18, 38.35], [5.68, 1.53, 38.35], [4.24, 2.85, 38.22], [1.39, 2.85, 38.22], [2.83, 1.53, 38.1], [2.79, 4.18, 38.1], [5.66, 0.0, 37.15], [1.49, 2.83, 36.2], [4.14, 2.88, 36.2], [2.81, 4.28, 36.07], [2.81, 1.43, 36.07], [4.14, 0.03, 35.95], [1.49, 5.68, 35.95], [5.66, 2.85, 35.0], [2.79, 1.33, 34.05], [2.83, 4.38, 34.05], [1.39, 0.0, 33.93], [4.24, 0.0, 33.92], [5.68, 4.38, 33.8], [5.64, 1.33, 33.8], [2.81, 2.85, 32.85], [4.34, 5.68, 31.9], [1.29, 0.03, 31.9], [5.66, 1.43, 31.78], [5.66, 4.28, 31.78], [1.29, 2.88, 31.65], [4.34, 2.83, 31.65], [2.81, 0.0, 30.71], [5.66, 4.18, 29.76], [5.67, 1.53, 29.76], [4.24, 2.85, 29.63], [1.39, 2.86, 29.64], [2.81, 1.52, 29.49], [2.81, 4.18, 29.49], [5.68, 0.0, 28.56], [1.49, 2.85, 27.62], [4.14, 2.85, 27.6], [2.81, 4.28, 27.48], [2.81, 1.42, 27.48], [4.14, 0.0, 27.36], [1.46, 0.0, 27.3], [5.67, 2.85, 26.42], [2.79, 4.42, 25.48], [4.26, 0.0, 25.38], [0.03, 1.31, 25.23]], "relaxed_positions_A": [[1.28, 3.2, 6.79], [5.66, 3.94, 7.42], [4.09, 4.57, 7.33], [2.75, 3.1, 7.96], [5.61, 1.12, 9.03], [0.09, 4.37, 9.16], [4.18, 5.61, 9.07], [1.35, 0.05, 9.39], [2.71, 4.44, 9.41], [2.79, 1.27, 9.14], [0.01, 2.7, 10.2], [1.56, 0.08, 11.2], [4.09, 0.01, 11.08], [2.87, 1.45, 11.22], [2.83, 4.28, 11.24], [4.12, 2.85, 11.32], [1.57, 2.84, 11.35], [5.64, 5.7, 12.24], [2.85, 4.12, 13.14], [2.85, 1.58, 13.14], [1.43, 2.85, 13.24], [4.28, 2.85, 13.24], [0.0, 1.58, 13.35], [5.7, 4.12, 13.35], [2.85, 0.0, 14.25], [4.43, 2.85, 15.15], [1.27, 2.85, 15.15], [0.0, 4.28, 15.26], [0.0, 1.43, 15.26], [1.27, 0.0, 15.37], [4.43, 0.0, 15.37], [2.85, 2.85, 16.27], [5.7, 1.27, 17.17], [5.7, 4.43, 17.17], [4.28, 0.0, 17.28], [1.43, 0.0, 17.28], [2.85, 4.43, 17.38], [2.85, 1.27, 17.38], [5.7, 2.85, 18.28], [1.58, 0.0, 19.18], [4.12, 0.0, 19.18], [2.85, 1.43, 19.29], [2.85, 4.28, 19.29], [4.12, 2.85, 19.4], [1.58, 2.85, 19.4], [5.7, 0.0, 20.3], [2.85, 4.12, 21.2], [2.85, 1.58, 21.2], [1.43, 2.85, 21.3], [4.28, 2.85, 21.31], [0.0, 1.58, 21.42], [0.0, 4.12, 21.42], [2.85, 0.0, 22.32], [4.43, 2.85, 23.22], [1.28, 2.85, 23.21], [0.01, 4.27, 23.32], [0.01, 1.43, 23.32], [1.28, 0.0, 23.45], [4.45, 0.0, 23.39], [2.84, 2.85, 24.36], [0.03, 4.39, 25.23], [1.41, 0.0, 25.37], [2.78, 1.29, 25.5], [4.08, 3.14, 45.03], [2.7, 4.06, 44.57], [1.3, 5.1, 44.63], [5.15, 2.89, 43.54], [2.74, 1.24, 42.67], [2.83, 4.32, 42.62], [1.29, 5.7, 42.81], [4.09, 0.02, 42.29], [5.56, 4.4, 42.36], [5.57, 1.32, 42.5], [2.79, 2.74, 41.44], [4.32, 0.02, 40.4], [1.25, 0.01, 40.52], [5.69, 1.42, 40.35], [5.68, 4.28, 40.36], [1.29, 2.85, 40.22], [4.35, 2.84, 40.24], [2.73, 0.0, 39.27], [5.64, 4.18, 38.33], [5.68, 1.53, 38.33], [4.24, 2.85, 38.2], [1.39, 2.85, 38.2], [2.83, 1.53, 38.08], [2.79, 4.18, 38.08], [5.66, 0.0, 37.13], [1.49, 2.83, 36.18], [4.13, 2.87, 36.18], [2.81, 4.28, 36.05], [2.81, 1.43, 36.05], [4.13, 0.02, 35.93], [1.49, 5.68, 35.93], [5.66, 2.85, 34.98], [2.79, 1.33, 34.03], [2.83, 4.38, 34.03], [1.38, 0.0, 33.91], [4.24, 0.0, 33.9], [5.68, 4.38, 33.78], [5.64, 1.33, 33.78], [2.81, 2.85, 32.83], [4.34, 5.68, 31.88], [1.28, 0.02, 31.88], [5.66, 1.43, 31.75], [5.66, 4.28, 31.76], [1.28, 2.87, 31.63], [4.34, 2.83, 31.63], [2.81, 0.0, 30.69], [5.66, 4.19, 29.77], [5.66, 1.51, 29.77], [4.23, 2.85, 29.63], [1.39, 2.85, 29.63], [2.81, 1.51, 29.48], [2.81, 4.19, 29.48], [5.67, 0.0, 28.56], [1.47, 2.85, 27.65], [4.14, 2.85, 27.63], [2.8, 4.28, 27.49], [2.8, 1.42, 27.49], [4.14, 0.0, 27.36], [1.45, 0.0, 27.3], [5.67, 2.85, 26.44], [2.78, 4.41, 25.5], [4.27, 0.0, 25.38], [0.03, 1.31, 25.23]], "largest_force_eV_per_A": 0.059}, "notes_on_the_results": {"warnings": ["MgAl₂O₄'s bare levels, and so the dipole, are those of its partly filled plane, and may be far from a real surface's. So may the line-up, where the crystals hardly bond.", "CoCr₂O₄'s bare levels, and so the dipole, are those of its partly filled plane, and may be far from a real surface's. So may the line-up, where the crystals hardly bond.", "Alone, the slab of MgAl₂O₄ has rearranged, moving an atom of O by 2.8 Å. Its bare levels are that slab's, and the work is measured against it.", "The method joins the film to the table's slab again only where under 0.5 J/m² of work is left, so this joined cell is the search's own, and may not be the lowest. A lower one would have a higher work, and could have another line-up and dipole.", "The comparison with measurements had each search's own bare slabs and joined cell, so it doesn't test a work that is found this way.", "The comparison with measurements had no search of the whole zone, and took every spin–orbit shift from r²SCAN, so it doesn't test how the edges of CoCr₂O₄ are found here.", "Another pair of endings ties with the first, in this ranking or in the potential's alone, so its values could have come first."], "why_null": "Values of bare_ionisation_energy_eV, bare_electron_affinity_eV, work_of_separation_J_per_m2, interface_dipole_eV, valence_offset_eV, conduction_offset_eV, shortest_distance_across_A, alignment, other_endings and bonding that aren't known to be sound are left out."}, "run_times": ["structure search with the learned potential PET-MAD and D3 (126 atoms): 769 s on 16 vCPUs (AMD EPYC).", "r²SCAN+rVV10 potentials and edges of a bulk crystal in our DFT code, 2 runs (14 atoms): 4 to 11 s each on 16 vCPUs (AMD EPYC).", "HSE06 band edges of a bulk crystal in our DFT code, 2 runs (14 atoms): 11 to 33 s each on 16 vCPUs (AMD EPYC, Intel Xeon).", "r²SCAN+rVV10 relaxation of a slab in our DFT code, 5 runs (63 to 126 atoms): 51 to 893 s each on 16 vCPUs (AMD EPYC).", "r²SCAN+rVV10 single point of a slab in our DFT code, 5 runs (63 to 126 atoms): 48 to 629 s each on 16 vCPUs (AMD EPYC, Intel Xeon).", "r²SCAN+rVV10 single point of the table's slab in our DFT code (63 atoms): 21 s on 16 vCPUs (AMD EPYC).", "HSE06 band edges of MgAl₂O₄, at listed points and over the zone, in our DFT code (14 atoms): 17 s on 16 vCPUs (AMD EPYC).", "HSE06 band edges of CoCr₂O₄, at listed points and over the zone, in our DFT code (14 atoms): 41 s on 16 vCPUs (AMD EPYC)."]}